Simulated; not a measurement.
{"title": "Diffusion of Be through Ti₂AlC, as an interstitial", "series": ["Be in conducting carbides, between the sites", "Guests in Ti₂AlC, between the sites"], "method": "Plane-wave PAW DFT in our DFT code, in a neutral periodic cell of the ideal crystal, of fixed size, at 0 K, with no zero-point energy or spin–orbit coupling. The learned potential PET-OMat-S 1.0 proposed starting structures, and gives none of the values. r²SCAN relaxed them with quicker settings: a 2×2×2 k-mesh, a smearing of 0.2 eV, coarser grids, larger cores for a host's late metals, and plane waves that fade out around 390 eV. r²SCAN's energies are single points at those structures, on a 6×6×5 mesh (interpolated from a coarser one) with that cutoff at 390 eV and a search for lower electronic and magnetic states, and are extrapolated from a smearing of 0.1 eV to none. PBEsol, RPBE and optB86b-vdW gave single points on the coarse mesh, with spin only where r²SCAN has moments and with those structures stretched to each one's own lattice, and take r²SCAN's correction for the mesh.", "search": "The potential found 14 forms and tried 42 paths between them. r²SCAN then made 12 relaxations, screened the saddles that could matter by single points, and made 8 climbing-image elastic bands, from bent starts. No saddle's vibrations were calculated. The search lets the guest push out a host atom that stays near, but adds no other defect to the ideal crystal. This is diffusion through the perfect lattice, while in a real film grain boundaries are often much faster.", "definitions": "The migration barrier is the highest saddle of the lowest path found on which the guest can travel without end, over the defect's lowest form. The highest saddle over the guest's own element is the solution energy plus the barrier. The guest comes from hexagonal close-packed Be. The host's formation energy takes its carbon from diamond. A relaxation volume is by how much the defect would swell the crystal at a fixed shape (which the bulk modulus also assumes), and directions are on the conventional cell's three axes.", "known_errors": "Interstitials' barriers in compounds haven't been checked against measurements. In tests, a final mesh 1.6 times as dense moved 9 barriers by 0.01 eV on average (0.4% of their size, and 0.03 eV at most), and 21 vacancies' formation energies by 0.03 eV on average (1.4% of their size, and 0.13 eV at most). Cells of twice the size moved 14 barriers by 0.09 eV on average (3.0% of their size, and 0.39 eV at most), and 12 vacancies' formation energies by 0.07 eV on average (2.3% of their size, and 0.29 eV at most). VASP in our DFT code's place moved 7 barriers by 0.01 eV on average (0.3% of their size, and 0.02 eV at most), and 4 vacancies' formation energies by 0.01 eV on average (0.3% of their size, and 0.02 eV at most). The search can miss a lower path or form. Of 53 routes that a test searched again, twice as hard and with other potentials, 4 ended with a saddle or a resting form over 0.1 eV lower, and 2 with one that much higher, by up to 23% of the barrier. ", "host": {"name": "Ti₂AlC", "structure": "layered MAX phase", "space_group": "P6_3/mmc (194)", "r²SCAN lattice constants, Å": [3.055, 3.055, 13.717], "r²SCAN bulk modulus, GPa": 147, "supercell": "128 sites, at least 12.22 Å from their images", "formation energy, eV per atom": {"r²SCAN": -0.83, "PBEsol": -0.77, "RPBE": -0.74, "optB86b-vdW": -0.77}, "r²SCAN mean Bader charges, e": {"Ti": 1.45, "Al": -0.82, "C": -2.07}}, "values": {"migration barrier, eV": {"r²SCAN": 0.81, "PBEsol": 0.78, "RPBE": 0.74, "optB86b-vdW": 0.76}, "solution energy, eV": {"r²SCAN": 0.32, "PBEsol": 0.36, "RPBE": 0.38, "optB86b-vdW": 0.32}, "highest saddle over the guest's own element, eV": {"r²SCAN": 1.12, "PBEsol": 1.15, "RPBE": 1.12, "optB86b-vdW": 1.09}, "directions": "That barrier is for travel within the (0 0 1) plane or any equivalent.", "migration barrier in all three dimensions (an upper bound), eV": {"r²SCAN": 4.19, "PBEsol": 4.04, "RPBE": 3.88, "optB86b-vdW": 3.94}, "agreement": "r²SCAN, PBEsol, RPBE and optB86b-vdW put the migration barrier from 0.74 to 0.81 eV, a spread of 9% of r²SCAN's value."}, "rates": {"about": "Each is log₁₀ of a rate in s⁻¹, as ν exp(−E/kT) with that functional's energy. ν is 6.8 THz, the frequency in a sine-shaped well of the limiting hop's r²SCAN height, length and mass. That leaves out the entropy and the number of equivalent hops, which can add two or more decades, and an error of 0.1 eV is 0.75 decades at 400 °C.", "one interstitial's passages over the highest saddle": {"100 °C": {"r²SCAN": 1.9, "PBEsol": 2.3, "RPBE": 2.8, "optB86b-vdW": 2.5}, "400 °C": {"r²SCAN": 6.8, "PBEsol": 7.0, "RPBE": 7.3, "optB86b-vdW": 7.1}, "800 °C": {"r²SCAN": 9.0, "PBEsol": 9.2, "RPBE": 9.3, "optB86b-vdW": 9.2}}}, "the lowest form, in r²SCAN": {"form": "The guest lies off the sites, 1.76 Å from the nearest.", "guest's nearest atoms' distances, Å": {"Al": [2.2, 2.2, 2.2], "Ti": [2.81, 2.82, 2.82, 2.82, 2.83, 2.83]}, "guest's moment, μB": 0.0, "relaxation volume, Å³": 3.8, "atoms around the guest (x y z from it, Å)": "Al -1.90 1.10 -0.01; Al 1.90 1.10 -0.01; Al 0.00 -2.20 -0.01; Ti 0.00 1.75 2.20; Ti 1.52 -0.88 2.21; Ti -1.52 -0.88 2.21; Ti 0.00 1.75 -2.22; Ti 1.52 -0.88 -2.22; Ti -1.52 -0.88 -2.22; C 0.00 0.00 3.38; C 0.00 0.00 -3.39"}, "the highest saddle, in r²SCAN": {"on a hop in which": "the guest moves 3.06 Å", "guest's nearest atoms' distances, Å": {"Al": [2.17, 2.48, 2.48], "Ti": [2.54, 2.55]}, "guest's moment, μB": 0.0, "relaxation volume, Å³": 6.1, "atoms around the guest (x y z from it, Å)": "Al 0.00 -2.17 0.00; Al 1.52 1.96 0.00; Al -1.52 1.96 0.00; Ti 0.00 1.08 2.30; Ti 0.00 1.08 -2.30; Ti 1.53 -1.59 2.24; Ti -1.53 -1.59 2.24; Ti 1.53 -1.59 -2.25; Ti -1.54 -1.59 -2.25; Al 3.09 -0.68 0.00; Al -3.09 -0.68 0.00"}, "path": {"about": "Energies here are r²SCAN's with the quicker settings, over form A, which is the lowest with the final ones. These hops can be repeated without end, and each round advances the guest by 3.05 Å along [1 0 0] on average.", "forms": {"A": {"energy, eV": 0.0, "form": "The guest lies off the sites, 1.76 Å from the nearest."}}, "hops": [{"from": "A", "to": "A", "in which": "the guest moves 3.06 Å", "top, eV": 0.8}]}, "run_times": ["r²SCAN relaxation of the perfect supercell, in our DFT code (128 atoms): 74 s on 16 vCPUs (AMD EPYC).", "r²SCAN single points at the full cutoff, on the fine mesh with a search for lower electronic states, and on the coarse mesh, in our DFT code (128 atoms): 352 s on 32 vCPUs (AMD EPYC).", "single points in PBEsol, RPBE, optB86b-vdW, in our DFT code (128 atoms): 175 s on 8 vCPUs (AMD EPYC).", "relaxations of a reference crystal or molecule in each functional, in our DFT code, 10 runs (1 to 8 atoms): 4 to 49 s each on 8 vCPUs (AMD EPYC, Intel Xeon).", "a search for forms and paths with the learned potential PET-OMat-S 1.0, which only proposes structures (129 atoms): 1,040 s on 8 vCPUs (AMD EPYC).", "a stretch of the search for the lowest path, which is many r²SCAN relaxations and elastic bands, in our DFT code (129 atoms): 259 s on one H100.", "r²SCAN single points at the full cutoff, on the fine mesh with a search for lower electronic states, and on the coarse mesh, in our DFT code, 3 runs (129 atoms): 33 to 42 s each on one H100.", "single points in PBEsol, RPBE, optB86b-vdW, in our DFT code (129 atoms): 38 s on one H100."]}